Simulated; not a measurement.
{"material": "Fm-3m ZrC(100) on P-4m2 AlInP₂(100) [zincblende (110)]", "family": "metals on semiconductors and insulators", "design": {"substrate": "AlInP2", "film": "ZrC", "fit": 1}, "method": "One abrupt interface between two stoichiometric slabs in vacuum, at 0 K, with the film strained to the substrate. Indices are on the axes of each space group's standard setting. Each crystal was relaxed beforehand in r²SCAN+rVV10 in VASP. The learned potential PET-MAD ranked its faces and endings, and with D3 chose the arrangement, and but for magnetic metals and some other magnets set the film's thinning and inner displacements and each slab's far face, which DFT holds as they are. r²SCAN+rVV10 in our DFT code (PAW, 480 eV, dipole correction) relaxed up to 6 Å on each side of the interface, and the same atoms of each slab alone, for up to three pairs of endings. The values are those of the pair with the highest work of separation less the cost of its two cuts, which is the potential's less what the bare slabs gain in DFT. Band edges are those of the unstrained bulk crystals in HSE06, plus any spin–orbit shift from r²SCAN in VASP, lined up by the atoms' potentials in each slab's middle, and followed to the interface along any field there.", "check_against_measurements": {"summary": "The barriers were compared with published measurements on 249 pairs, whatever face was measured and with a pair's two barriers related by its measured gap, and were 0.45 eV off for electrons and 0.53 for holes (root mean square), with the largest misses on wide gaps. Their differences between two substrates under one metal beat predicting none, though for electrons only narrowly without the gaps of over 5 eV, but those between two metals on one substrate didn't: they were 0.44 eV off against 0.38, though 70% of those measured at 0.2 eV or more had the right sign. The works were compared with those of 62 pairs, mostly from liquid drops on ceramics or glass and then raised by 28% (the median by which the solid metals' calculated surface energies exceed their liquids' measured surface tensions), and were 0.76 J/m² too high on average, most of all on nitrides, SiC and diamond, and their differences were worse than predicting none (1.04 against 0.54 J/m²). The dipole is unchecked. Where two metals' barriers were calculated to differ by 0.65 eV or more, the measured difference was typically a third of that, so a ranking of metals is the calculation's, and may not hold in real contacts. The 25 electron barriers that were calculated at 0.6 eV or less, with 1.5 eV or more for holes, were 0.5 eV too low on average. About a fifth of the library was added after this comparison: most of its magnets, ordered alloys and semimetals, every crystal of over 24 atoms, and those with Pr, Nd or a noble gas. Eleven electron barriers with those metals, seven of them Cr's, were then 0.77 eV off, or 0.43 without Cr on BN, which was 2.2 eV too low. Three more were stopped unfinished.", "properties": {"electron barrier": {"bar": "missed, with an error in a change of substrate of 0.63 eV, against a bar of 0.40 and 1.31 for predicting no change", "least_change_taken_as_resolved": "0.65 eV"}, "hole barrier": {"bar": "missed, with an error in a change of substrate of 0.80 eV, against a bar of 0.40 and 1.71 for predicting no change", "least_change_taken_as_resolved": "0.8 eV"}}, "failed": {"a barrier's change between two metals on one substrate": "an error of 0.44 eV, against a bar of 0.40 and 0.38 for predicting no change", "work of separation": "an error in a change of 1.04 J/m², against a bar of 0.45 and 0.54 for predicting no change"}}, "warnings": ["Under this face, AlInP₂'s ordered cell has planes with unlike shares of In and Al, where a random alloy's are alike. So its bare levels and the values belong to this ordering and ending, and needn't be the alloy's.", "AlInP₂ is a small ordered cell, which stands for a crystal whose mixed atoms are usually disordered. Its gap and band edges may differ from a random one's by a few tenths of an eV.", "Nothing tests how far the two crystals would react in time, or whether this interface could be grown. Other faces, endings or oxygen contents can give very different values."], "caution": "Some of these results are doubtful; see the notes after them.", "substrate": {"formula": "AlInP2", "space_group": "P-4m2", "lattice_lengths_A": [4.0, 4.0, 5.688], "face": "(100)", "cells_in_the_ending": 1, "outer_planes_before_relaxing": "AlP, InP at 2.0 Å", "on_the_relaxed_bare_face": "each element's outermost atom lies at a depth of 0.0 Å for P, 0.7 Å for Al and 2.1 Å for In", "hse06_gap_eV": 2.19, "r2scan_rvv10_gap_without_spin_orbit_coupling_eV": 1.84, "spin_orbit_coupling_included": true, "bare_ionisation_energy_eV": 5.94, "bare_electron_affinity_eV": 3.76}, "film": {"formula": "ZrC", "space_group": "Fm-3m", "lattice_lengths_A": [4.705, 4.705, 4.705], "face": "(100)", "cells_in_the_ending": 1, "outer_planes_before_relaxing": "ZrC, ZrC at 2.4 Å", "on_the_relaxed_bare_face": "each element's outermost atom lies at a depth of 0.0 Å for C and 0.1 Å for Zr", "note": "The lattice lengths are the unstrained crystal's, and the bare levels the strained film's.", "bare_work_function_eV": 4.15}, "fit": "6 cells of ZrC(100) on 3 of AlInP₂(100), with [011] along [011], in 68.2 Å² and 120 atoms; the film is strained by +4.5% and −1.7% in the plane and −0.5% along its normal", "values": {"electron_barrier_eV": 0.34, "hole_barrier_eV": 1.84, "work_of_separation_J_per_m2": 1.53, "shortest_distance_across_A": 1.85, "interface_dipole_eV": 0.05}, "standard_errors": {}, "definitions": {"electron_barrier_eV": "The substrate's conduction edge less the Fermi level.", "hole_barrier_eV": "The Fermi level less the substrate's valence edge.", "work_of_separation_J_per_m2": "The energy to part the interface into two relaxed slabs, with the film still strained.", "shortest_distance_across_A": "The shortest distance between an atom of the substrate and one of the film.", "interface_dipole_eV": "How far joining raises the film's levels against the substrate's, from where a common vacuum level puts them."}, "search": ["the learned potential PET-MAD, with D3's dispersion, relaxed 32 placings of 2 pairs of endings, and has a work of separation of 1.84 J/m² for this one", "AlInP₂ ends, before relaxing and in one cell of its face, in AlP, InP at 2.0 Å", "ZrC ends, before relaxing and in one cell of its face, in ZrC, ZrC at 2.4 Å", "AlInP₂'s indices are on its ordered cell's axes, and its (100) is the (110) face of its parent zincblende"], "other_endings": ["in the same DFT with AlInP₂ ending in InP, AlP at 2.0 Å, which ranks 0.42 J/m² behind: electron barrier 0.74 eV, hole barrier 1.45 eV, dipole −0.18 eV and work of separation 1.12 J/m², with a bare ionisation energy of 5.77 eV for AlInP₂ and C–P nearest across (its joined cell's furthest atom, of In, moved 0.43 Å)"], "bonding": "shortest distance across 1.85 Å (C–P, the film's atom first); contacts within 1.17 times their covalent radii and 0.7 Å of both atoms' shortest: C–P 2.9 per nm² at 1.85 Å, C–Al 4.4 per nm² at 1.96–2.06 Å, Zr–P 1.5 per nm² at 2.69 Å", "structure": {"cell_A": [[4.0, 5.688, 0.0], [-7.999, 5.688, 0.0], [0.0, 0.0, 43.2]], "symbols": "In P Al P In P Al P In P Al P In P Al P In P Al P In P Al P In P Al P In P Al P In P Al P In P Al P In P Al P In P Al P In P Al P In P Al P In P Al P Zr C Zr C Zr C Zr C Zr C Zr C Zr C Zr C Zr C Zr C Zr C Zr C Zr C Zr C Zr C Zr C Zr C Zr C Zr C Zr C Zr C Zr C Zr C Zr C Zr C Zr C Zr C Zr C Zr C Zr C", "substrate_atoms": 60, "positions_from_the_learned_potential_A": [[-4.01, 5.27, 7.46], [-2.0, 9.63, 6.87], [-2.0, 8.51, 8.96], [-4.0, 7.22, 9.01], [-4.0, 5.67, 11.05], [-2.0, 9.79, 11.01], [-2.0, 8.53, 13.02], [-4.0, 7.24, 13.02], [-4.0, 5.69, 15.02], [-2.0, 9.83, 15.02], [-2.0, 8.53, 17.02], [-4.0, 7.24, 17.02], [-4.0, 5.69, 19.02], [-2.0, 9.83, 19.02], [-1.96, 8.56, 20.99], [-3.94, 7.28, 21.07], [-3.84, 5.84, 23.15], [-5.92, 4.39, 22.84], [-1.65, 9.16, 24.92], [-3.79, 7.51, 25.22], [-4.01, 10.95, 7.46], [1.99, 3.94, 6.87], [-6.0, 8.51, 8.96], [-0.0, 1.53, 9.01], [-4.0, 11.36, 11.05], [2.0, 4.11, 11.01], [-6.0, 8.53, 13.02], [0.0, 1.55, 13.02], [0.0, 0.0, 15.02], [2.0, 4.14, 15.02], [-6.0, 8.53, 17.02], [0.0, 1.55, 17.02], [0.0, 0.0, 19.02], [2.0, 4.14, 19.02], [-6.0, 8.49, 20.99], [-0.04, 1.57, 21.05], [3.92, 5.66, 22.99], [1.95, 4.07, 22.99], [1.91, 2.96, 25.06], [-0.08, 1.23, 25.23], [-0.01, 5.27, 7.46], [-2.0, 3.94, 6.87], [-2.0, 2.82, 8.96], [-0.0, 7.22, 9.01], [0.0, 5.67, 11.05], [-2.0, 4.11, 11.01], [-2.0, 2.84, 13.02], [0.0, 7.24, 13.02], [0.0, 5.69, 15.02], [-2.0, 4.14, 15.02], [-2.0, 2.84, 17.02], [0.0, 7.24, 17.02], [0.0, 5.69, 19.02], [-2.0, 4.14, 19.02], [-2.06, 2.84, 21.0], [-0.02, 7.21, 20.99], [-0.11, 5.53, 22.86], [-2.07, 4.02, 23.07], [-2.29, 2.59, 25.02], [-0.24, 7.14, 24.7], [-3.82, 9.57, 36.26], [-5.49, 4.36, 36.33], [-5.49, 4.36, 33.98], [-3.82, 9.57, 34.02], [-3.82, 9.57, 31.67], [-5.49, 4.36, 31.67], [-5.49, 4.34, 29.38], [-3.82, 9.57, 29.29], [-3.83, 9.59, 27.11], [-5.52, 4.28, 26.75], [-1.16, 7.67, 36.26], [-2.82, 2.46, 36.33], [-2.82, 2.46, 33.98], [-1.16, 7.67, 34.02], [-1.15, 7.68, 31.67], [-2.82, 2.46, 31.67], [-2.81, 2.46, 29.38], [-1.16, 7.68, 29.35], [-1.16, 7.58, 27.17], [-2.71, 2.56, 27.03], [1.51, 5.78, 36.26], [-0.15, 0.56, 36.33], [-0.15, 0.57, 33.98], [1.51, 5.78, 34.02], [1.51, 5.78, 31.67], [-0.15, 0.57, 31.67], [-0.16, 0.59, 29.36], [1.52, 5.79, 29.28], [1.43, 5.79, 27.06], [-0.16, 0.55, 26.93], [-5.82, 6.73, 36.26], [-3.49, 7.2, 36.33], [-3.49, 7.2, 33.98], [-5.82, 6.73, 34.02], [-5.82, 6.73, 31.67], [-3.49, 7.2, 31.67], [-3.51, 7.2, 29.37], [-5.83, 6.71, 29.28], [-5.83, 6.66, 27.07], [-3.51, 7.15, 26.99], [-3.16, 4.83, 36.26], [-0.82, 5.3, 36.33], [-0.82, 5.31, 33.98], [-3.15, 4.83, 34.02], [-3.15, 4.83, 31.67], [-0.82, 5.31, 31.67], [-0.82, 5.32, 29.42], [-3.19, 4.83, 29.31], [-3.12, 4.8, 27.13], [-0.86, 5.25, 27.13], [-0.49, 2.93, 36.26], [1.85, 3.41, 36.33], [1.85, 3.41, 33.98], [-0.49, 2.94, 34.02], [-0.49, 2.94, 31.67], [1.85, 3.41, 31.67], [1.86, 3.42, 29.37], [-0.46, 2.93, 29.38], [-0.46, 3.05, 27.2], [1.86, 3.47, 26.94]], "relaxed_positions_A": [[-4.01, 5.27, 7.46], [-2.0, 9.63, 6.87], [-2.0, 8.51, 8.96], [-4.0, 7.22, 9.01], [-4.0, 5.67, 11.05], [-2.0, 9.79, 11.01], [-2.0, 8.53, 13.02], [-4.0, 7.24, 13.02], [-4.0, 5.69, 15.02], [-2.0, 9.83, 15.02], [-2.0, 8.53, 17.02], [-4.0, 7.24, 17.02], [-4.0, 5.69, 19.02], [-2.0, 9.83, 19.02], [-1.97, 8.56, 21.01], [-3.95, 7.27, 21.06], [-3.84, 5.84, 23.16], [-5.94, 4.41, 22.84], [-1.69, 9.15, 24.91], [-3.83, 7.51, 25.22], [-4.01, 10.95, 7.46], [1.99, 3.94, 6.87], [-6.0, 8.51, 8.96], [-0.0, 1.53, 9.01], [-4.0, 11.36, 11.05], [2.0, 4.11, 11.01], [-6.0, 8.53, 13.02], [0.0, 1.55, 13.02], [0.0, 0.0, 15.02], [2.0, 4.14, 15.02], [-6.0, 8.53, 17.02], [0.0, 1.55, 17.02], [0.0, 0.0, 19.02], [2.0, 4.14, 19.02], [-6.0, 8.5, 21.01], [-0.04, 1.57, 21.04], [3.91, 5.68, 23.01], [1.95, 4.09, 23.01], [1.91, 2.95, 25.08], [-0.09, 1.26, 25.24], [-0.01, 5.27, 7.46], [-2.0, 3.94, 6.87], [-2.0, 2.82, 8.96], [-0.0, 7.22, 9.01], [0.0, 5.67, 11.05], [-2.0, 4.11, 11.01], [-2.0, 2.84, 13.02], [0.0, 7.24, 13.02], [0.0, 5.69, 15.02], [-2.0, 4.14, 15.02], [-2.0, 2.84, 17.02], [0.0, 7.24, 17.02], [0.0, 5.69, 19.02], [-2.0, 4.14, 19.02], [-2.06, 2.84, 21.02], [-0.02, 7.21, 20.98], [-0.12, 5.54, 22.88], [-2.07, 4.0, 23.09], [-2.31, 2.56, 25.04], [-0.29, 7.21, 24.67], [-3.81, 9.56, 36.3], [-5.47, 4.35, 36.37], [-5.47, 4.35, 34.03], [-3.81, 9.56, 34.06], [-3.8, 9.56, 31.72], [-5.47, 4.35, 31.72], [-5.47, 4.33, 29.42], [-3.8, 9.57, 29.32], [-3.82, 9.57, 27.13], [-5.51, 4.27, 26.76], [-1.14, 7.66, 36.3], [-2.8, 2.45, 36.37], [-2.81, 2.45, 34.03], [-1.14, 7.66, 34.06], [-1.14, 7.67, 31.72], [-2.8, 2.45, 31.72], [-2.8, 2.46, 29.41], [-1.14, 7.66, 29.37], [-1.12, 7.57, 27.19], [-2.71, 2.54, 27.06], [1.52, 5.77, 36.3], [-0.14, 0.55, 36.37], [-0.14, 0.56, 34.03], [1.53, 5.77, 34.06], [1.53, 5.77, 31.72], [-0.14, 0.56, 31.72], [-0.14, 0.57, 29.4], [1.54, 5.78, 29.3], [1.46, 5.77, 27.1], [-0.14, 0.54, 26.94], [-5.81, 6.72, 36.3], [-3.47, 7.19, 36.37], [-3.47, 7.19, 34.03], [-5.81, 6.72, 34.06], [-5.8, 6.72, 31.72], [-3.47, 7.19, 31.72], [-3.49, 7.18, 29.4], [-5.81, 6.71, 29.3], [-5.82, 6.65, 27.08], [-3.47, 7.14, 26.99], [-3.14, 4.82, 36.3], [-0.8, 5.29, 36.37], [-0.81, 5.3, 34.03], [-3.14, 4.82, 34.06], [-3.14, 4.82, 31.72], [-0.8, 5.3, 31.72], [-0.8, 5.31, 29.45], [-3.16, 4.82, 29.34], [-3.1, 4.8, 27.16], [-0.84, 5.25, 27.17], [-0.48, 2.92, 36.3], [1.86, 3.4, 36.37], [1.86, 3.4, 34.03], [-0.47, 2.92, 34.06], [-0.47, 2.93, 31.72], [1.86, 3.4, 31.72], [1.87, 3.4, 29.41], [-0.45, 2.92, 29.4], [-0.46, 3.05, 27.22], [1.88, 3.46, 26.98]], "largest_force_eV_per_A": 0.029}, "notes_on_the_results": {"known_limit": "Against measurements of liquid metals on crystals with a gap, this method's works of separation did worse than predicting no change. They are those of ideal, clean faces, and can be many times the measured ones, above all on diamond, SiC and nitrides. "}, "run_times": ["structure search with the learned potential PET-MAD and D3 (120 atoms): 220 s on 16 vCPUs (AMD EPYC).", "r²SCAN+rVV10 potentials and edges of a bulk crystal in our DFT code (4 atoms): 5 s on 16 vCPUs (AMD EPYC).", "HSE06 band edges of a bulk crystal in our DFT code (4 atoms): 7 s on 16 vCPUs (AMD EPYC).", "r²SCAN+rVV10 relaxation of a slab in our DFT code, 5 runs (60 to 120 atoms): 50 to 153 s each on 16 vCPUs (AMD EPYC, Intel Xeon).", "r²SCAN+rVV10 single point of a slab in our DFT code, 5 runs (60 to 120 atoms): 47 to 217 s each on 16 vCPUs (AMD EPYC)."]}